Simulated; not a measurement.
{"series": "N replaced by 3 F, on bare ZrN(100)", "what_changes": "the coverage", "about": "These values are gathered from the members' own records, and the series may have further members that aren't given here. A pair of members is compared in the methods that have both. The methods disagree on it if two put it in opposite orders, each by more than any stated margin, and it's otherwise too close to tell if one is within that margin. Signs are counted likewise. A percentage is null where the mean size is within the margin. Agreement between methods doesn't show that they're right.", "quantities": [{"quantity": "the mean energy of N(surface) + 3 HF(g) → 3 F(surface) + NH₃(g), in eV", "methods_and_checks": ["r²SCAN+rVV10, on the lowest structures that a search on learned potentials and DFT's relaxations found. A mean or a change counts from the starting surface. RPBE and rev-vdW-DF2 are single points on the r²SCAN+rVV10 structures and lattice, and of those only rev-vdW-DF2 has dispersion. The cell keeps the untreated lattice, so a modified layer can be strained. Energies have no zero-point, thermal or spin–orbit terms, and none is a barrier. These values haven't been checked against measurements."], "members": [{"member": "1.2 per nm², or 1/8 for each (1×1) cell of the unreconstructed face", "note": "The added atoms lie on the surface, and break none of its back bonds.", "r²SCAN+rVV10": -4.66, "RPBE": -3.74, "rev-vdW-DF2": -4.0}, {"member": "2.4 per nm², or 1/4 for each (1×1) cell of the unreconstructed face", "note": "The added atoms lie on the surface, and break none of its back bonds.", "r²SCAN+rVV10": -4.72, "RPBE": -3.74, "rev-vdW-DF2": -4.03}, {"member": "4.8 per nm², or 1/2 for each (1×1) cell of the unreconstructed face", "note": "Back bonds broken in the cell, besides those of the atoms that were exchanged: 3. Added atoms that lie beneath a neighbour: 1. Atoms other than H, N, O, S and halogens that lie over 1.2 Å from the starting places that they best match: 2 Zr (up to 5.7 Å; 2 lifted by over 1.5 Å, and at most 2.6). New bonds among the surface's own atoms: 1 Zr–N. Its own record lists a doubt.", "r²SCAN+rVV10": -4.3, "RPBE": -3.44, "rev-vdW-DF2": -3.76}, {"member": "7.2 per nm², or 3/4 for each (1×1) cell of the unreconstructed face", "note": "Back bonds broken in the cell, besides those of the atoms that were exchanged: 3. Added atoms that lie beneath a neighbour: 3. Atoms other than H, N, O, S and halogens that lie over 1.2 Å from the starting places that they best match: 3 Zr (up to 3.1 Å; 2 lifted by over 1.5 Å, and at most 2.6).", "r²SCAN+rVV10": -4.12, "RPBE": -3.05, "rev-vdW-DF2": -3.51}, {"member": "9.5 per nm², or 1 for each (1×1) cell of the unreconstructed face", "note": "Back bonds broken in the cell, besides those of the atoms that were exchanged: 3. Added atoms that lie beneath a neighbour: 10. Atoms other than H, N, O, S and halogens that lie over 1.2 Å from the starting places that they best match: 3 Zr (up to 3.5 Å; 3 lifted by over 1.5 Å, and at most 3.4). Its own record lists a doubt.", "r²SCAN+rVV10": -4.05, "RPBE": -3.13, "rev-vdW-DF2": -3.48}], "agreement": {"margin": 0.03, "all methods": {"on_each_member's_sign": {"agree": 5, "disagree": 0}, "on_each_pair's_order": {"agree": 8, "disagree": 1, "too_close_to_tell": 1}}, "RPBE against r²SCAN+rVV10": {"on_each_member's_sign": {"agree": 5, "disagree": 0}, "on_each_pair's_order": {"agree": 8, "disagree": 1, "too_close_to_tell": 1}, "mean_difference": 0.95, "mean_absolute_difference_as_percent_of_the_mean_size": 21.7, "mean_absolute_difference_in_changes_between_members_as_percent_of_their_mean_size": 25.5}, "rev-vdW-DF2 against r²SCAN+rVV10": {"on_each_member's_sign": {"agree": 5, "disagree": 0}, "on_each_pair's_order": {"agree": 8, "disagree": 0, "too_close_to_tell": 2}, "mean_difference": 0.614, "mean_absolute_difference_as_percent_of_the_mean_size": 14.1, "mean_absolute_difference_in_changes_between_members_as_percent_of_their_mean_size": 20.7}}}, {"quantity": "the change of the work function, in eV", "methods_and_checks": [{"for": ["1.2 per nm², or 1/8 for each (1×1) cell of the unreconstructed face", "2.4 per nm², or 1/4 for each (1×1) cell of the unreconstructed face"], "about": "r²SCAN+rVV10, on the lowest structures that a search on learned potentials and DFT's relaxations found. A mean or a change counts from the starting surface. RPBE and rev-vdW-DF2 are single points on the r²SCAN+rVV10 structures and lattice, and of those only rev-vdW-DF2 has dispersion. The cell keeps the untreated lattice, so a modified layer can be strained. Energies have no zero-point, thermal or spin–orbit terms, and none is a barrier. These values haven't been checked against measurements."}, {"for": ["4.8 per nm², or 1/2 for each (1×1) cell of the unreconstructed face", "7.2 per nm², or 3/4 for each (1×1) cell of the unreconstructed face", "9.5 per nm², or 1 for each (1×1) cell of the unreconstructed face"], "about": "r²SCAN+rVV10, on the lowest structures that a search on learned potentials and DFT's relaxations found. A mean or a change counts from the starting surface. RPBE and rev-vdW-DF2 are single points on the r²SCAN+rVV10 structures and lattice, and of those only rev-vdW-DF2 has dispersion. The cell keeps the untreated lattice, so a modified layer can be strained. Energies have no zero-point, thermal or spin–orbit terms, and none is a barrier. These values haven't been checked against measurements. A rebuilt layer's shift of levels depends on the structure that its search ended in, which all the methods share. In 76 such layers a second search moved it by a mean 22% (0.24 eV) in r²SCAN+rVV10, and by up to 2 eV, with a change of sign. It moved 78 plain overlayers' shifts by a mean 4%, and seven of those by 0.05 to 0.5 eV."}], "members": [{"member": "1.2 per nm², or 1/8 for each (1×1) cell of the unreconstructed face", "r²SCAN+rVV10": 1.26, "RPBE": 1.3, "rev-vdW-DF2": 1.16}, {"member": "2.4 per nm², or 1/4 for each (1×1) cell of the unreconstructed face", "r²SCAN+rVV10": 2.54, "RPBE": 2.53, "rev-vdW-DF2": 2.33}, {"member": "4.8 per nm², or 1/2 for each (1×1) cell of the unreconstructed face", "note": "Its own record lists a doubt.", "r²SCAN+rVV10": 2.36, "RPBE": 2.4, "rev-vdW-DF2": 2.16}, {"member": "7.2 per nm², or 3/4 for each (1×1) cell of the unreconstructed face", "r²SCAN+rVV10": 2.76, "RPBE": 2.76, "rev-vdW-DF2": 2.54}, {"member": "9.5 per nm², or 1 for each (1×1) cell of the unreconstructed face", "note": "Its own record lists a doubt.", "r²SCAN+rVV10": 2.92, "RPBE": 2.91, "rev-vdW-DF2": 2.67}], "agreement": {"margin": 0.03, "all methods": {"on_each_member's_sign": {"agree": 5, "disagree": 0}, "on_each_pair's_order": {"agree": 10, "disagree": 0}}, "RPBE against r²SCAN+rVV10": {"on_each_member's_sign": {"agree": 5, "disagree": 0}, "on_each_pair's_order": {"agree": 10, "disagree": 0}, "mean_difference": 0.012, "mean_absolute_difference_as_percent_of_the_mean_size": 0.8, "mean_absolute_difference_in_changes_between_members_as_percent_of_their_mean_size": 4.0}, "rev-vdW-DF2 against r²SCAN+rVV10": {"on_each_member's_sign": {"agree": 5, "disagree": 0}, "on_each_pair's_order": {"agree": 10, "disagree": 0}, "mean_difference": -0.196, "mean_absolute_difference_as_percent_of_the_mean_size": 8.3, "mean_absolute_difference_in_changes_between_members_as_percent_of_their_mean_size": 8.6}}}, {"quantity": "the energy to take off ZrF(g), in eV", "methods_and_checks": ["r²SCAN+rVV10. Each value is one local removal from the lowest structure that a search found, with ligands from within 5 Å. What stays behind was only relaxed, so a value is an upper bound, and can jump by several eV between members with the atom that was within reach and how well its hole heals. All the methods share those structures, so their agreement doesn't make such a jump a trend in etching. None has been checked against a measurement. RPBE and rev-vdW-DF2 are single points on the r²SCAN+rVV10 structures and lattice, and of those only rev-vdW-DF2 has dispersion. The cell keeps the untreated lattice, so a modified layer can be strained. Energies have no zero-point, thermal or spin–orbit terms, and none is a barrier."], "members": [{"member": "1.2 per nm², or 1/8 for each (1×1) cell of the unreconstructed face", "note": "Bonds cut: 4 Zr–N and 1 Zr–F. It had 1 of its 1 ligand already.", "r²SCAN+rVV10": 7.94, "RPBE": 6.64, "rev-vdW-DF2": 8.03}, {"member": "2.4 per nm², or 1/4 for each (1×1) cell of the unreconstructed face", "note": "Bonds cut: 4 Zr–N and 1 Zr–F. It had 1 of its 1 ligand already.", "r²SCAN+rVV10": 7.63, "RPBE": 6.23, "rev-vdW-DF2": 7.68}, {"member": "4.8 per nm², or 1/2 for each (1×1) cell of the unreconstructed face", "note": "Bonds cut: 1 Zr–N and 4 Zr–F. It had 1 of its 1 ligand already. Its own record lists a doubt.", "r²SCAN+rVV10": 5.09, "RPBE": 3.88, "rev-vdW-DF2": 5.07}, {"member": "7.2 per nm², or 3/4 for each (1×1) cell of the unreconstructed face", "note": "Bonds cut: 1 Zr–Zr and 6 Zr–F. It had 1 of its 1 ligand already. Its own record lists a doubt.", "r²SCAN+rVV10": 6.06, "RPBE": 3.55, "rev-vdW-DF2": 5.65}], "agreement": {"margin": 0.03, "all methods": {"on_each_member's_sign": {"agree": 4, "disagree": 0}, "on_each_pair's_order": {"agree": 5, "disagree": 1}}, "RPBE against r²SCAN+rVV10": {"on_each_member's_sign": {"agree": 4, "disagree": 0}, "on_each_pair's_order": {"agree": 5, "disagree": 1}, "mean_difference": -1.6, "mean_absolute_difference_as_percent_of_the_mean_size": 24.0, "mean_absolute_difference_in_changes_between_members_as_percent_of_their_mean_size": 39.5}, "rev-vdW-DF2 against r²SCAN+rVV10": {"on_each_member's_sign": {"agree": 4, "disagree": 0}, "on_each_pair's_order": {"agree": 6, "disagree": 0}, "mean_difference": -0.0725, "mean_absolute_difference_as_percent_of_the_mean_size": 2.1, "mean_absolute_difference_in_changes_between_members_as_percent_of_their_mean_size": 15.5}}}, {"quantity": "the energy to take off NF₃(g), in eV", "methods_and_checks": ["r²SCAN+rVV10. Each value is one local removal from the lowest structure that a search found, with ligands from within 5 Å. What stays behind was only relaxed, so a value is an upper bound, and can jump by several eV between members with the atom that was within reach and how well its hole heals. All the methods share those structures, so their agreement doesn't make such a jump a trend in etching. None has been checked against a measurement. RPBE and rev-vdW-DF2 are single points on the r²SCAN+rVV10 structures and lattice, and of those only rev-vdW-DF2 has dispersion. The cell keeps the untreated lattice, so a modified layer can be strained. Energies have no zero-point, thermal or spin–orbit terms, and none is a barrier."], "members": [{"member": "1.2 per nm², or 1/8 for each (1×1) cell of the unreconstructed face", "note": "Bonds cut: 5 Zr–N and 5 Zr–F. It had none of its 3 ligands, and took 3 from other atoms.", "r²SCAN+rVV10": 17.64, "RPBE": 15.32, "rev-vdW-DF2": 16.6}, {"member": "2.4 per nm², or 1/4 for each (1×1) cell of the unreconstructed face", "note": "Bonds cut: 5 Zr–N and 4 Zr–F. It had none of its 3 ligands, and took 3 from other atoms.", "r²SCAN+rVV10": 17.74, "RPBE": 15.4, "rev-vdW-DF2": 16.59}, {"member": "4.8 per nm², or 1/2 for each (1×1) cell of the unreconstructed face", "note": "Bonds cut: 5 Zr–N and 7 Zr–F. It had none of its 3 ligands, and took 3 from other atoms. Its own record lists a doubt.", "r²SCAN+rVV10": 17.75, "RPBE": 15.72, "rev-vdW-DF2": 16.92}, {"member": "7.2 per nm², or 3/4 for each (1×1) cell of the unreconstructed face", "note": "Bonds cut: 5 Zr–N and 6 Zr–F. It had none of its 3 ligands, and took 3 from other atoms. Its own record lists a doubt.", "r²SCAN+rVV10": 18.58, "RPBE": 16.02, "rev-vdW-DF2": 17.51}, {"member": "9.5 per nm², or 1 for each (1×1) cell of the unreconstructed face", "note": "Bonds cut: 6 Zr–F and 5 Zr–N. It had none of its 3 ligands, and took 3 from other atoms. Its own record lists a doubt.", "r²SCAN+rVV10": 18.13, "RPBE": 15.01, "rev-vdW-DF2": 17.11}], "agreement": {"margin": 0.03, "all methods": {"on_each_member's_sign": {"agree": 5, "disagree": 0}, "on_each_pair's_order": {"agree": 5, "disagree": 3, "too_close_to_tell": 2}}, "RPBE against r²SCAN+rVV10": {"on_each_member's_sign": {"agree": 5, "disagree": 0}, "on_each_pair's_order": {"agree": 6, "disagree": 3, "too_close_to_tell": 1}, "mean_difference": -2.47, "mean_absolute_difference_as_percent_of_the_mean_size": 13.8, "mean_absolute_difference_in_changes_between_members_as_percent_of_their_mean_size": 106.6}, "rev-vdW-DF2 against r²SCAN+rVV10": {"on_each_member's_sign": {"agree": 5, "disagree": 0}, "on_each_pair's_order": {"agree": 8, "disagree": 0, "too_close_to_tell": 2}, "mean_difference": -1.02, "mean_absolute_difference_as_percent_of_the_mean_size": 5.7, "mean_absolute_difference_in_changes_between_members_as_percent_of_their_mean_size": 30.4}}}, {"quantity": "the energy to take off ZrF₄(g), in eV", "methods_and_checks": ["r²SCAN+rVV10. Each value is one local removal from the lowest structure that a search found, with ligands from within 5 Å. What stays behind was only relaxed, so a value is an upper bound, and can jump by several eV between members with the atom that was within reach and how well its hole heals. All the methods share those structures, so their agreement doesn't make such a jump a trend in etching. None has been checked against a measurement. RPBE and rev-vdW-DF2 are single points on the r²SCAN+rVV10 structures and lattice, and of those only rev-vdW-DF2 has dispersion. The cell keeps the untreated lattice, so a modified layer can be strained. Energies have no zero-point, thermal or spin–orbit terms, and none is a barrier."], "members": [{"member": "2.4 per nm², or 1/4 for each (1×1) cell of the unreconstructed face", "note": "Bonds cut: 3 Zr–N and 5 Zr–F. It had 2 of its 4 ligands, and took 2 from other atoms.", "r²SCAN+rVV10": 5.56, "RPBE": 3.12, "rev-vdW-DF2": 4.83}, {"member": "4.8 per nm², or 1/2 for each (1×1) cell of the unreconstructed face", "note": "Bonds cut: 1 Zr–N and 4 Zr–F. It had 4 of its 4 ligands already. Its own record lists a doubt.", "r²SCAN+rVV10": 3.08, "RPBE": 0.82, "rev-vdW-DF2": 2.45}, {"member": "7.2 per nm², or 3/4 for each (1×1) cell of the unreconstructed face", "note": "Bonds cut: 1 Zr–Zr and 6 Zr–F. It had 4 of its 4 ligands already. Its own record lists a doubt.", "r²SCAN+rVV10": 3.07, "RPBE": -0.5, "rev-vdW-DF2": 2.07}, {"member": "9.5 per nm², or 1 for each (1×1) cell of the unreconstructed face", "note": "Bonds cut: 4 Zr–F. It had 4 of its 4 ligands already. Its own record lists a doubt.", "r²SCAN+rVV10": 2.8, "RPBE": 0.52, "rev-vdW-DF2": 2.13}], "agreement": {"margin": 0.03, "all methods": {"on_each_member's_sign": {"agree": 3, "disagree": 1}, "on_each_pair's_order": {"agree": 4, "disagree": 1, "too_close_to_tell": 1}}, "RPBE against r²SCAN+rVV10": {"on_each_member's_sign": {"agree": 3, "disagree": 1}, "on_each_pair's_order": {"agree": 4, "disagree": 1, "too_close_to_tell": 1}, "mean_difference": -2.64, "mean_absolute_difference_as_percent_of_the_mean_size": 72.7, "mean_absolute_difference_in_changes_between_members_as_percent_of_their_mean_size": 49.3}, "rev-vdW-DF2 against r²SCAN+rVV10": {"on_each_member's_sign": {"agree": 4, "disagree": 0}, "on_each_pair's_order": {"agree": 4, "disagree": 1, "too_close_to_tell": 1}, "mean_difference": -0.757, "mean_absolute_difference_as_percent_of_the_mean_size": 20.9, "mean_absolute_difference_in_changes_between_members_as_percent_of_their_mean_size": 14.1}}}]}